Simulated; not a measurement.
{"property": "nucleation of a metal on a surface: a small cluster, flat against heaped", "metal": "W", "atoms": 6, "substrate": "a free monolayer of MoS₂, with one top S in 16 missing", "series": ["W clusters on a free monolayer of MoS₂, with one top S in 16 missing, by the number of atoms", "Clusters of 6 atoms on a free monolayer of MoS₂, with one top S in 16 missing, by the metal", "Clusters of 6 W atoms, by the substrate"], "slab": "The sheet has the bulk crystal's lattice, and one atom is held so that it can't drift. Its cell has 47 atoms.", "method": "Plane-wave PAW DFT, with a dipole correction, a 2×2 k-mesh and 0.03 eV of Gaussian smearing, from which the energies are extrapolated to none. r²SCAN+rVV10 (cutoff 450 eV) chose the structures. PBEsol (420 eV) and rev-vdW-DF2 (420 eV) relaxed those again wherever they give a value, with no wider search. All are on r²SCAN+rVV10's lattice. HSE06+D3(BJ) (420 eV) gives single points on r²SCAN+rVV10's structures. In the DFT code each final energy had a search for lower electronic states with collinear spins, which doesn't try every magnetic order. There is no spin–orbit, zero-point or thermal term, and no vibrations were calculated. The free atom is in each method's lowest state, which needn't be the real atom's.", "search": "The learned potentials PET-MAD-S v1.6.0 and PET-OMat-S v1.0.0 (with D3) and a third one relaxed 510 random, grown and altered starts, and any that split or came within 4.3 Å of its periodic image was dropped. r²SCAN+rVV10 at 450 eV on a 1×1 k-mesh shifted off Γ began to relax 20 of their low structures, and went on with 6, of which 3 had the full settings. A potential also chose some of the relaxations' steps, but every structure here ends on DFT's own forces (at most 0.06 eV/Å, or 0.08 in the other relaxed methods).", "definitions": "A cluster is heaped if an atom sits on top of others, or stands over 1.2 Å above one and clearly further from the slab, so an upright one counts. Any other is called flat, and can be tilted, puckered or even three-dimensional. Either may be a saddle. One under which a bond of the slab has parted counts apart, as reacted. Reactions, alloying and defects weren't searched for. But for their difference, the energies are of the lower of flat and heaped, and a positive binding is a gain.", "known_errors": "This method missed our own marks against measurements. In r²SCAN+rVV10, dimers' binding on metals had a median error of 47% (0.09 eV; always guessing the measured median gives 34%), too strong in 6 of 14, with the right sign in 10 of 11 changes over 0.1 eV. Lone atoms' binding, nearly all on metals, had a median error of 26% (0.53 eV; always guessing the measured median gives 15%), too strong in 21 of 26, with the right sign in 48 of 62 changes over 0.1 eV. Whether the flat cluster of six is the lower gave the observed wetting in 50 of 59 pairs, and wrongly said 'wets' in 9 and 'does not wet' in 0, while guessing that metals alone are wetted gets 50. No nitride, silica or passivated face was among these. A search of twice the effort from another seed, on 25 random pairs of this sort, ended over 0.1 eV lower for 8 of 129 structures and as much higher for 1 (by at most 1.2 eV, or 11% of that one's binding against free atoms). It found 6 forms that the first hadn't, and missed 3. With a denser mesh (and a metal one layer thicker) or a wider sheet, the binding per atom of 12 clusters of four against free atoms moved by at most 0.09 eV (2%). Heaped less flat moved by at most 0.11 eV (10% of its mean size), but for one case whose new search missed the lowest heap, by 2.0 eV.", "doubts": ["The lone adatom sits in the cell's one vacancy, so a binding against lone adatoms or smaller clusters sets one cluster on one vacancy against parts that each have their own. It's far weaker than the binding of an atom that arrives over the perfect sheet, and a negative value doesn't mean that the atoms repel.", "Some of these results are doubtful; see the notes after them."], "note": "Its flat form's atoms differ in height by 1.7 Å, so that form isn't a level layer.", "energies_eV": {"heaped less flat, for the whole cluster (positive if flat is lower)": {"r²SCAN+rVV10": -1.52, "PBEsol": -1.72, "rev-vdW-DF2": -1.41, "HSE06+D3(BJ)": -0.98}, "binding per atom, against lone adatoms": {"r²SCAN+rVV10": 0.79, "PBEsol": 1.0, "rev-vdW-DF2": 0.96, "HSE06+D3(BJ)": 0.4}, "binding of the last atom, against a lone adatom": {"r²SCAN+rVV10": 0.84, "PBEsol": 1.14, "rev-vdW-DF2": 0.91}, "energy per atom over the bulk metal": {"r²SCAN+rVV10": 2.86, "PBEsol": 2.67, "rev-vdW-DF2": 2.62}, "binding per atom, against free atoms": {"r²SCAN+rVV10": 5.49, "PBEsol": 6.47, "rev-vdW-DF2": 6.11, "HSE06+D3(BJ)": 5.52}, "binding against two clusters, of 4 and 2 atoms": {"r²SCAN+rVV10": 2.05, "PBEsol": 2.33, "rev-vdW-DF2": 2.14, "HSE06+D3(BJ)": 1.41}, "binding against two clusters, of 3 and 3 atoms": {"r²SCAN+rVV10": 2.61, "PBEsol": 2.85, "rev-vdW-DF2": 2.75}}, "agreement_on_the_sign": {"heaped less flat, for the whole cluster (positive if flat is lower)": "all 4 methods agree", "binding per atom, against lone adatoms": "all 4 methods agree"}, "structures_in_r²SCAN+rVV10": {"surface_cell_ang": [[12.69, 0.0], [-6.35, 10.99]], "flat": {"shape": "three-dimensional", "raised_atoms": 0, "distances_between_neighbours_ang": [2.32, 2.32, 2.36, 2.51, 2.51, 2.52, 2.55, 2.55, 2.7, 2.7], "each_atom's_nearest_in_the_slab_ang": ["S 2.40", "S 2.40", "S 2.44", "S 2.49, S 2.49", "S 2.44", "S 2.72, S 2.72, Mo 2.77, Mo 2.77"], "heights_over_the_clean_slab's_highest_atom_but_H_ang": [2.21, 2.21, 2.15, 1.47, 2.15, 0.5], "largest_move_of_a_slab_atom_but_H_ang": 0.22, "bader_charge_e": 2.06, "atoms'_Hirshfeld_moments_muB": [0.3, 0.3, -0.2, -0.1, -0.2, 0.0], "moment_of_the_cell_muB": 0.0, "highest_filled_and_lowest_empty_level_on_the_mesh_from_the_vacuum_eV": [-4.09, -3.76], "binding_within_the_cluster_lifted_off_and_frozen_eV": 22.47, "binding_of_that_frozen_cluster_to_the_slab_eV": 8.94, "distance_to_its_periodic_image_ang": 8.7, "atoms_from_its_middle_ang": ["W 0.72 -1.87 0.43", "W 1.98 0.31 0.43", "W 0.45 2.04 0.37", "W -1.73 1.00 -0.31", "W -1.55 -1.41 0.37", "W 0.13 -0.07 -1.28"], "nearest_slab_atoms_ang": ["S 2.77 0.27 -1.85", "S 1.15 -2.53 -1.85", "S 1.12 2.85 -1.84", "S -1.91 -2.39 -1.84", "S -2.00 2.97 -1.82", "S -3.58 0.25 -1.82", "Mo 1.25 1.10 -3.53", "Mo -0.33 -1.63 -3.53", "Mo -1.95 1.13 -3.38"]}, "heaped": {"shape": "three-dimensional", "raised_atoms": 2, "distances_between_neighbours_ang": [2.35, 2.38, 2.45, 2.48, 2.49, 2.5, 2.66, 2.67, 2.71, 2.75, 2.79, 2.93], "each_atom's_nearest_in_the_slab_ang": ["S 2.41, S 2.51", "S 3.92", "S 4.18", "S 2.57, S 2.60, Mo 2.64", "S 2.29, S 2.32, S 2.61", "S 2.32, S 2.51"], "heights_over_the_clean_slab's_highest_atom_but_H_ang": [1.51, 3.48, 3.11, 0.48, 1.4, 1.47], "largest_move_of_a_slab_atom_but_H_ang": 0.25, "bader_charge_e": 2.08, "atoms'_Hirshfeld_moments_muB": [0.0, -0.1, 0.0, -0.1, 0.2, 0.2], "moment_of_the_cell_muB": 0.0, "highest_filled_and_lowest_empty_level_on_the_mesh_from_the_vacuum_eV": [-3.84, -3.58], "binding_within_the_cluster_lifted_off_and_frozen_eV": 23.14, "binding_of_that_frozen_cluster_to_the_slab_eV": 9.79, "distance_to_its_periodic_image_ang": 9.5, "atoms_from_its_middle_ang": ["W 0.69 1.28 -0.40", "W 0.63 -0.66 1.57", "W -1.04 0.95 1.20", "W -1.49 0.85 -1.43", "W 1.93 -1.13 -0.51", "W -0.72 -1.29 -0.43"], "nearest_slab_atoms_ang": ["S 0.66 -2.35 -1.97", "S 2.41 0.62 -1.95", "S -2.47 -2.24 -1.95", "S 0.71 3.27 -1.92", "S -3.97 0.52 -2.05", "S -2.44 3.19 -2.04", "S 3.85 -2.21 -1.91", "Mo -2.55 1.46 -3.77", "Mo 0.63 1.46 -3.51", "Mo 2.28 -1.33 -3.54", "Mo -0.92 -1.29 -3.54"]}}, "states_in_HSE06+D3(BJ)": {"flat": {"moment_of_the_cell_muB": 0.0, "highest_filled_and_lowest_empty_level_on_the_mesh_from_the_vacuum_eV": [-4.18, -3.5]}, "heaped": {"moment_of_the_cell_muB": 0.0, "highest_filled_and_lowest_empty_level_on_the_mesh_from_the_vacuum_eV": [-3.89, -3.34]}, "clean slab": {"band_edges_from_the_vacuum_on_a_3x3_mesh_through_Gamma_eV": [-6.25, -4.62]}, "D3's_part_of_heaped_less_flat_which_can_jump_with_coordination_eV": 0.61}, "lone_adatom": {"binding_against_the_free_atom_eV": {"r²SCAN+rVV10": 4.7, "PBEsol": 5.47, "rev-vdW-DF2": 5.15, "HSE06+D3(BJ)": 5.13}, "in_r²SCAN+rVV10": {"each_atom's_nearest_in_the_slab_ang": ["Mo 2.52, Mo 2.53, S 2.56, S 2.57"], "heights_over_the_clean_slab's_highest_atom_but_H_ang": [0.12], "largest_move_of_a_slab_atom_but_H_ang": 0.17, "bader_charge_e": 0.55, "atoms'_Hirshfeld_moments_muB": [1.5], "moment_of_the_cell_muB": 2.0, "highest_filled_and_lowest_empty_level_on_the_mesh_from_the_vacuum_eV": [-4.74, -4.24]}}, "free_atom's_unpaired_electrons": {"r²SCAN+rVV10": 6.0, "PBEsol": 6.0, "rev-vdW-DF2": 6.0, "HSE06+D3(BJ)": 6.0}, "bulk_metal_cohesive_energy_eV": {"r²SCAN+rVV10": 8.35, "PBEsol": 9.14, "rev-vdW-DF2": 8.73}, "clean_slab_in_r²SCAN+rVV10": {"band_edges_from_the_vacuum_on_a_3x3_mesh_through_Gamma_eV": [-6.02, -4.85]}, "other_runs": "Those of the lone adatom, the clean slab and the other references are in this pair's record of two atoms, and each smaller cluster's in its own.", "notes_on_the_results": {"doubts": ["With 2, 3, 4 and 5 W a reacted structure lies lower in r²SCAN+rVV10, so the intact ones that the energies use are only metastable.", "The program questioned the state or energy of the heaped cluster in r²SCAN+rVV10 (unconfirmed_state)."]}, "run_times": ["relaxations with a learned potential, and not DFT, 5 runs (53 atoms): 1 to 26 s each on one shared H100.", "search for a cluster's structures on the learned potential PET-MAD-S v1.6.0 (53 atoms): 284 s on 8 vCPUs (Intel Xeon).", "search for a cluster's structures on the learned potential PET-OMat-S v1.0.0 (53 atoms): 269 s on 8 vCPUs (Intel Xeon).", "r²SCAN+rVV10 points of a first look at a cluster, in the DFT code, 10 runs (53 atoms): 178 to 791 s each on 8 vCPUs (AMD EPYC, Intel Xeon).", "r²SCAN+rVV10 points of a first look at a cluster (first steps chosen on PET-MAD-S v1.6.0, corrected to them), in the DFT code, 5 runs (53 atoms): 307 to 733 s each on 8 vCPUs (AMD EPYC, Intel Xeon).", "r²SCAN+rVV10 points of a first look at a cluster (first steps chosen on PET-OMat-S v1.0.0, corrected to them), in the DFT code, 5 runs (53 atoms): 201 to 770 s each on 8 vCPUs (AMD EPYC, Intel Xeon).", "r²SCAN+rVV10 points that relax a cluster, in the DFT code, 2 runs (53 atoms): 128 to 454 s each on 8 vCPUs (AMD EPYC, Intel Xeon).", "r²SCAN+rVV10 points that relax a cluster (first steps chosen on PET-MAD-S v1.6.0, corrected to them), in the DFT code, 2 runs (53 atoms): 235 to 316 s each on 8 vCPUs (AMD EPYC, Intel Xeon).", "r²SCAN+rVV10 points that relax a cluster (first steps chosen on PET-OMat-S v1.0.0, corrected to them), in the DFT code, 2 runs (53 atoms): 255 to 696 s each on 8 vCPUs (AMD EPYC, Intel Xeon).", "r²SCAN+rVV10 points that relax a cluster, with the search for lower states, in the DFT code, 2 runs (53 atoms): 684 to 2,421 s each on 16 vCPUs (AMD EPYC, Intel Xeon).", "r²SCAN+rVV10 points that relax a cluster, with the search for lower states (first steps chosen on PET-MAD-S v1.6.0, corrected to them), in the DFT code (53 atoms): 349 s on 16 vCPUs (AMD EPYC).", "PBEsol points that relax a cluster, with the search for lower states, in the DFT code, 2 runs (53 atoms): 174 to 219 s each on 16 vCPUs (AMD EPYC, Intel Xeon).", "rev-vdW-DF2 points that relax a cluster, with the search for lower states, in the DFT code, 2 runs (53 atoms): 279 to 431 s each on 16 vCPUs (Intel Xeon).", "HSE06+D3(BJ) single point of a cluster on its slab, with the search for lower states, in the DFT code, 2 runs (53 atoms): 1,516 to 3,030 s each on 32 vCPUs (AMD EPYC, Intel Xeon).", "r²SCAN+rVV10 single points of a cluster lifted off its slab, with the search for lower states, in the DFT code, 2 runs (6 atoms): 368 to 560 s each on 8 vCPUs (AMD EPYC 9755)."]}